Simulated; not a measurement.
{"series": "added HX (3.7 per nm², or 2/3 for each (1×1) cell of the unreconstructed face), on bare rutile GeO₂(110)", "what_changes": "the halogen X", "about": "These values are gathered from the members' own records, and the series may have further members that aren't given here. A pair of members is compared in the methods that have both. The methods disagree on it if two put it in opposite orders, each by more than any stated margin, and it's otherwise too close to tell if one is within that margin. Signs are counted likewise. A percentage is null where the mean size is within the margin. Agreement between methods doesn't show that they're right.", "quantities": [{"quantity": "the mean energy of HX(g) → HX(surface, split or whole), in eV", "methods_and_checks": ["r²SCAN+rVV10, on the lowest structures that a search on learned potentials and DFT's relaxations found. A mean or a change counts from the starting surface. RPBE, rev-vdW-DF2 and HSE06 are single points on the r²SCAN+rVV10 structures and lattice, and of those only rev-vdW-DF2 has dispersion. The cell keeps the untreated lattice, so a modified layer can be strained. Energies have no zero-point, thermal or spin–orbit terms, and none is a barrier. These values haven't been checked against measurements."], "members": [{"member": "F", "note": "The added atoms lie on the surface, and break none of its back bonds. Still whole: 0 of the 4 HF.", "r²SCAN+rVV10": -1.79, "RPBE": -0.94, "rev-vdW-DF2": -1.46, "HSE06": -1.46}, {"member": "Cl", "note": "The added atoms lie on the surface, and break none of its back bonds. Still whole: 0 of the 4 HCl.", "r²SCAN+rVV10": -1.62, "RPBE": -0.68, "rev-vdW-DF2": -1.37, "HSE06": -1.27}, {"member": "Br", "note": "The added atoms lie on the surface, and break none of its back bonds. Still whole: 0 of the 4 HBr.", "r²SCAN+rVV10": -1.67, "RPBE": -0.68, "rev-vdW-DF2": -1.42, "HSE06": -1.28}], "agreement": {"margin": 0.03, "all methods": {"on_each_member's_sign": {"agree": 3, "disagree": 0}, "on_each_pair's_order": {"agree": 2, "disagree": 0, "too_close_to_tell": 1}}, "RPBE against r²SCAN+rVV10": {"on_each_member's_sign": {"agree": 3, "disagree": 0}, "on_each_pair's_order": {"agree": 2, "disagree": 0, "too_close_to_tell": 1}, "mean_difference": 0.927, "mean_absolute_difference_as_percent_of_the_mean_size": 54.7, "mean_absolute_difference_in_changes_between_members_as_percent_of_their_mean_size": 82.4}, "rev-vdW-DF2 against r²SCAN+rVV10": {"on_each_member's_sign": {"agree": 3, "disagree": 0}, "on_each_pair's_order": {"agree": 3, "disagree": 0}, "mean_difference": 0.277, "mean_absolute_difference_as_percent_of_the_mean_size": 16.3, "mean_absolute_difference_in_changes_between_members_as_percent_of_their_mean_size": 47.1}, "HSE06 against r²SCAN+rVV10": {"on_each_member's_sign": {"agree": 3, "disagree": 0}, "on_each_pair's_order": {"agree": 2, "disagree": 0, "too_close_to_tell": 1}, "mean_difference": 0.357, "mean_absolute_difference_as_percent_of_the_mean_size": 21.1, "mean_absolute_difference_in_changes_between_members_as_percent_of_their_mean_size": 35.3}}}, {"quantity": "the rise of the vacuum level over the slab's inside, in eV", "methods_and_checks": ["r²SCAN+rVV10, on the lowest structures that a search on learned potentials and DFT's relaxations found. A mean or a change counts from the starting surface. RPBE, rev-vdW-DF2 and HSE06 are single points on the r²SCAN+rVV10 structures and lattice, and of those only rev-vdW-DF2 has dispersion. The cell keeps the untreated lattice, so a modified layer can be strained. Energies have no zero-point, thermal or spin–orbit terms, and none is a barrier. These values haven't been checked against measurements."], "members": [{"member": "F", "r²SCAN+rVV10": -0.22, "RPBE": -0.16, "rev-vdW-DF2": -0.19, "HSE06": -0.2}, {"member": "Cl", "r²SCAN+rVV10": -0.26, "RPBE": -0.17, "rev-vdW-DF2": -0.26, "HSE06": -0.27}, {"member": "Br", "r²SCAN+rVV10": -0.27, "RPBE": -0.2, "rev-vdW-DF2": -0.31, "HSE06": -0.28}], "agreement": {"margin": 0.03, "all methods": {"on_each_member's_sign": {"agree": 3, "disagree": 0}, "on_each_pair's_order": {"agree": 1, "disagree": 0, "too_close_to_tell": 2}}, "RPBE against r²SCAN+rVV10": {"on_each_member's_sign": {"agree": 3, "disagree": 0}, "on_each_pair's_order": {"agree": 1, "disagree": 0, "too_close_to_tell": 2}, "mean_difference": 0.0733, "mean_absolute_difference_as_percent_of_the_mean_size": 29.3, "mean_absolute_difference_in_changes_between_members_as_percent_of_their_mean_size": 60.0}, "rev-vdW-DF2 against r²SCAN+rVV10": {"on_each_member's_sign": {"agree": 3, "disagree": 0}, "on_each_pair's_order": {"agree": 2, "disagree": 0, "too_close_to_tell": 1}, "mean_difference": -0.00333, "mean_absolute_difference_as_percent_of_the_mean_size": 9.3, "mean_absolute_difference_in_changes_between_members_as_percent_of_their_mean_size": 140.0}, "HSE06 against r²SCAN+rVV10": {"on_each_member's_sign": {"agree": 3, "disagree": 0}, "on_each_pair's_order": {"agree": 2, "disagree": 0, "too_close_to_tell": 1}, "mean_difference": 0.0, "mean_absolute_difference_as_percent_of_the_mean_size": 5.3, "mean_absolute_difference_in_changes_between_members_as_percent_of_their_mean_size": 60.0}}}, {"quantity": "the energy to take off GeX₄(g), in eV", "methods_and_checks": ["r²SCAN+rVV10. Each value is one local removal from the lowest structure that a search found, with ligands from within 5 Å. What stays behind was only relaxed, so a value is an upper bound, and can jump by several eV between members with the atom that was within reach and how well its hole heals. All the methods share those structures, so their agreement doesn't make such a jump a trend in etching. None has been checked against a measurement. RPBE, rev-vdW-DF2 and HSE06 are single points on the r²SCAN+rVV10 structures and lattice, and of those only rev-vdW-DF2 has dispersion. The cell keeps the untreated lattice, so a modified layer can be strained. Energies have no zero-point, thermal or spin–orbit terms, and none is a barrier."], "members": [{"member": "F", "note": "Bonds cut: 6 Ge–O and 4 Ge–F. It had none of its 4 ligands, and took 4 from other atoms.", "r²SCAN+rVV10": 6.23, "RPBE": 2.96, "rev-vdW-DF2": 5.15, "HSE06": 5.01}, {"member": "Cl", "note": "Bonds cut: 6 Ge–O and 4 Ge–Cl. It had none of its 4 ligands, and took 4 from other atoms.", "r²SCAN+rVV10": 5.13, "RPBE": 1.32, "rev-vdW-DF2": 4.16, "HSE06": 3.59}, {"member": "Br", "note": "Bonds cut: 6 Ge–O and 4 Ge–Br. It had none of its 4 ligands, and took 4 from other atoms.", "r²SCAN+rVV10": 4.87, "RPBE": 0.85, "rev-vdW-DF2": 3.88, "HSE06": 3.17}], "agreement": {"margin": 0.03, "all methods": {"on_each_member's_sign": {"agree": 3, "disagree": 0}, "on_each_pair's_order": {"agree": 3, "disagree": 0}}, "RPBE against r²SCAN+rVV10": {"on_each_member's_sign": {"agree": 3, "disagree": 0}, "on_each_pair's_order": {"agree": 3, "disagree": 0}, "mean_difference": -3.7, "mean_absolute_difference_as_percent_of_the_mean_size": 68.4, "mean_absolute_difference_in_changes_between_members_as_percent_of_their_mean_size": 55.1}, "rev-vdW-DF2 against r²SCAN+rVV10": {"on_each_member's_sign": {"agree": 3, "disagree": 0}, "on_each_pair's_order": {"agree": 3, "disagree": 0}, "mean_difference": -1.01, "mean_absolute_difference_as_percent_of_the_mean_size": 18.7, "mean_absolute_difference_in_changes_between_members_as_percent_of_their_mean_size": 8.1}, "HSE06 against r²SCAN+rVV10": {"on_each_member's_sign": {"agree": 3, "disagree": 0}, "on_each_pair's_order": {"agree": 3, "disagree": 0}, "mean_difference": -1.49, "mean_absolute_difference_as_percent_of_the_mean_size": 27.5, "mean_absolute_difference_in_changes_between_members_as_percent_of_their_mean_size": 35.3}}}, {"quantity": "the energy to take off H₂O(g), in eV", "methods_and_checks": ["r²SCAN+rVV10. Each value is one local removal from the lowest structure that a search found, with ligands from within 5 Å. What stays behind was only relaxed, so a value is an upper bound, and can jump by several eV between members with the atom that was within reach and how well its hole heals. All the methods share those structures, so their agreement doesn't make such a jump a trend in etching. None has been checked against a measurement. RPBE, rev-vdW-DF2 and HSE06 are single points on the r²SCAN+rVV10 structures and lattice, and of those only rev-vdW-DF2 has dispersion. The cell keeps the untreated lattice, so a modified layer can be strained. Energies have no zero-point, thermal or spin–orbit terms, and none is a barrier."], "members": [{"member": "F", "note": "Bonds cut: 3 Ge–O and 2 O–H. It had none of its 2 ligands, and took 2 from other atoms.", "r²SCAN+rVV10": 3.33, "RPBE": 2.38, "rev-vdW-DF2": 3.07, "HSE06": 2.94}, {"member": "Cl", "note": "Bonds cut: 2 Ge–O and 1 O–H. It had 1 of its 2 ligands, and took 1 from other atoms.", "r²SCAN+rVV10": 3.49, "RPBE": 2.19, "rev-vdW-DF2": 3.05, "HSE06": 3.03}, {"member": "Br", "note": "Bonds cut: 2 Ge–O and 1 O–H. It had 1 of its 2 ligands, and took 1 from other atoms.", "r²SCAN+rVV10": 3.47, "RPBE": 2.14, "rev-vdW-DF2": 3.02, "HSE06": 3.02}], "agreement": {"margin": 0.03, "all methods": {"on_each_member's_sign": {"agree": 3, "disagree": 0}, "on_each_pair's_order": {"agree": 0, "disagree": 2, "too_close_to_tell": 1}}, "RPBE against r²SCAN+rVV10": {"on_each_member's_sign": {"agree": 3, "disagree": 0}, "on_each_pair's_order": {"agree": 0, "disagree": 2, "too_close_to_tell": 1}, "mean_difference": -1.19, "mean_absolute_difference_as_percent_of_the_mean_size": 34.8, "mean_absolute_difference_in_changes_between_members_as_percent_of_their_mean_size": 237.5}, "rev-vdW-DF2 against r²SCAN+rVV10": {"on_each_member's_sign": {"agree": 3, "disagree": 0}, "on_each_pair's_order": {"agree": 0, "disagree": 1, "too_close_to_tell": 2}, "mean_difference": -0.383, "mean_absolute_difference_as_percent_of_the_mean_size": 11.2, "mean_absolute_difference_in_changes_between_members_as_percent_of_their_mean_size": 118.7}, "HSE06 against r²SCAN+rVV10": {"on_each_member's_sign": {"agree": 3, "disagree": 0}, "on_each_pair's_order": {"agree": 2, "disagree": 0, "too_close_to_tell": 1}, "mean_difference": -0.433, "mean_absolute_difference_as_percent_of_the_mean_size": 12.6, "mean_absolute_difference_in_changes_between_members_as_percent_of_their_mean_size": 43.8}}}]}